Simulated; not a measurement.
{"series": "Wet etching by HF with H₃O⁺, with 3 further water molecules: Si–H, with SiH₃ or OSiH₃ on the centre", "what_changes": "the number of OSiH₃ groups on the centre", "about": "These values are gathered from the members' own records, and the series may have further members that aren't given here. A pair of members is compared in the methods that have both. The methods disagree on it if two put it in opposite orders, each by more than any stated margin, and it's otherwise too close to tell if one is within that margin. Signs are counted likewise. A percentage is null where the mean size is within the margin. Agreement between methods doesn't show that they're right.", "quantities": [{"quantity": "the free-energy barrier at 25 °C, in kJ/mol, as the largest rise from the separate reactants, their complex or an intermediate", "methods_and_checks": ["Each cluster is a free molecule, whose name gives the bond that breaks after a dash, or as atoms 1 and 2 of its SMILES, and one step's rate isn't a film's etch rate. The functionals' values are def2-TZVPD single points by PySCF 2.15.1, in SMD water unless another continuum is named, on B3LYP-D4's structures, which a learned potential proposed, and with B3LYP-D4's vibrations. Any CCSD(T) is Psi4 1.11's DLPNO, with MP2's correction to the basis limit and ωB97M-V's solvation. The separate reactants are the cluster alone, and the etchant with its waters, each at 1 mol/L but for water, which is pure. Every method's barrier is along the path whose top is the lowest found by ωB97M-V, though it may start from a minimum beside that path, and every method's highest free energy is on that same path, which needn't be the lowest by the other methods. These calculations missed their check against measurements. ωB97M-V's barriers are 13 kJ/mol (17%) off on average for molecules in water, and order 49 of 53 clearly different pairs rightly, but its differences are about as far off as the measured ones are large. Against films' etch rates it's 27 kJ/mol (30%) off for Si, Ge and their compounds, and 44 (54%) too low for metals' oxides. It orders only 24 of 35 clear pairs of films rightly, and wrongly makes nitride faster than silica in dilute HF, and Ge slower than Si in H₂O₂.", "The etchant's parts start together, and the cost of bringing them together from a dilute bath is left out."], "members": [{"member": "Si(SiH₃)₃–H", "note": "Direct. Its zero leaves out the coming together of HF and H₃O⁺ from a dilute bath, whose free energy is +21 kJ/mol by ωB97M-V at 1 mol/L, from three waters round each.", "ωB97M-V": 113.8, "PBE0-D3(BJ)": 113.5, "r²SCAN-D4": 105.1, "LC-ωPBE-D3(BJ)": 117.4, "ωB97M-V in C-PCM": 129.3}, {"member": "Si(OSiH₃)(SiH₃)₂–H", "note": "Associative. Its zero leaves out the coming together of HF and H₃O⁺ from a dilute bath, whose free energy is +21 kJ/mol by ωB97M-V at 1 mol/L, from three waters round each.", "ωB97M-V": 82.1, "PBE0-D3(BJ)": 80.6, "r²SCAN-D4": 70.8, "LC-ωPBE-D3(BJ)": 89.9, "ωB97M-V in C-PCM": 99.0}, {"member": "Si(OSiH₃)₂(SiH₃)–H", "note": "Associative. Its zero leaves out the coming together of HF and H₃O⁺ from a dilute bath, whose free energy is +21 kJ/mol by ωB97M-V at 1 mol/L, from three waters round each.", "ωB97M-V": 83.4, "PBE0-D3(BJ)": 81.5, "r²SCAN-D4": 67.4, "LC-ωPBE-D3(BJ)": 90.7, "ωB97M-V in C-PCM": 95.7}, {"member": "Si(OSiH₃)₃–H", "note": "Associative. Its zero leaves out the coming together of HF and H₃O⁺ from a dilute bath, whose free energy is +21 kJ/mol by ωB97M-V at 1 mol/L, from three waters round each.", "ωB97M-V": 97.3, "PBE0-D3(BJ)": 97.6, "r²SCAN-D4": 83.5, "LC-ωPBE-D3(BJ)": 102.6, "ωB97M-V in C-PCM": 107.6}], "agreement": {"margin": 4.0, "all methods": {"on_each_member's_sign": {"agree": 4, "disagree": 0}, "on_each_pair's_order": {"agree": 5, "disagree": 0, "too_close_to_tell": 1}}, "PBE0-D3(BJ) against ωB97M-V": {"on_each_member's_sign": {"agree": 4, "disagree": 0}, "on_each_pair's_order": {"agree": 5, "disagree": 0, "too_close_to_tell": 1}, "mean_difference": -0.85, "mean_absolute_difference_as_percent_of_the_mean_size": 1.1, "mean_absolute_difference_in_changes_between_members_as_percent_of_their_mean_size": 7.2}, "r²SCAN-D4 against ωB97M-V": {"on_each_member's_sign": {"agree": 4, "disagree": 0}, "on_each_pair's_order": {"agree": 5, "disagree": 0, "too_close_to_tell": 1}, "mean_difference": -12.4, "mean_absolute_difference_as_percent_of_the_mean_size": 13.2, "mean_absolute_difference_in_changes_between_members_as_percent_of_their_mean_size": 22.4}, "LC-ωPBE-D3(BJ) against ωB97M-V": {"on_each_member's_sign": {"agree": 4, "disagree": 0}, "on_each_pair's_order": {"agree": 5, "disagree": 0, "too_close_to_tell": 1}, "mean_difference": 6.0, "mean_absolute_difference_as_percent_of_the_mean_size": 6.4, "mean_absolute_difference_in_changes_between_members_as_percent_of_their_mean_size": 13.4}, "ωB97M-V in C-PCM against ωB97M-V": {"on_each_member's_sign": {"agree": 4, "disagree": 0}, "on_each_pair's_order": {"agree": 5, "disagree": 0, "too_close_to_tell": 1}, "mean_difference": 13.8, "mean_absolute_difference_as_percent_of_the_mean_size": 14.6, "mean_absolute_difference_in_changes_between_members_as_percent_of_their_mean_size": 21.1}}}, {"quantity": "the path's highest free energy above the separate reactants at 25 °C, in kJ/mol", "methods_and_checks": ["Each cluster is a free molecule, whose name gives the bond that breaks after a dash, or as atoms 1 and 2 of its SMILES, and one step's rate isn't a film's etch rate. The functionals' values are def2-TZVPD single points by PySCF 2.15.1, in SMD water unless another continuum is named, on B3LYP-D4's structures, which a learned potential proposed, and with B3LYP-D4's vibrations. Any CCSD(T) is Psi4 1.11's DLPNO, with MP2's correction to the basis limit and ωB97M-V's solvation. The separate reactants are the cluster alone, and the etchant with its waters, each at 1 mol/L but for water, which is pure. Every method's barrier is along the path whose top is the lowest found by ωB97M-V, though it may start from a minimum beside that path, and every method's highest free energy is on that same path, which needn't be the lowest by the other methods. These calculations missed their check against measurements. ωB97M-V's barriers are 13 kJ/mol (17%) off on average for molecules in water, and order 49 of 53 clearly different pairs rightly, but its differences are about as far off as the measured ones are large. Against films' etch rates it's 27 kJ/mol (30%) off for Si, Ge and their compounds, and 44 (54%) too low for metals' oxides. It orders only 24 of 35 clear pairs of films rightly, and wrongly makes nitride faster than silica in dilute HF, and Ge slower than Si in H₂O₂.", "The etchant's parts start together, and the cost of bringing them together from a dilute bath is left out."], "members": [{"member": "Si(SiH₃)₃–H", "ωB97M-V": 113.8, "PBE0-D3(BJ)": 113.5, "r²SCAN-D4": 105.1, "LC-ωPBE-D3(BJ)": 117.4, "ωB97M-V in C-PCM": 129.3}, {"member": "Si(OSiH₃)(SiH₃)₂–H", "ωB97M-V": 82.1, "PBE0-D3(BJ)": 80.6, "r²SCAN-D4": 70.8, "LC-ωPBE-D3(BJ)": 89.9, "ωB97M-V in C-PCM": 99.0}, {"member": "Si(OSiH₃)₂(SiH₃)–H", "ωB97M-V": 83.4, "PBE0-D3(BJ)": 81.5, "r²SCAN-D4": 67.4, "LC-ωPBE-D3(BJ)": 90.7, "ωB97M-V in C-PCM": 95.7}, {"member": "Si(OSiH₃)₃–H", "ωB97M-V": 97.3, "PBE0-D3(BJ)": 97.6, "r²SCAN-D4": 83.5, "LC-ωPBE-D3(BJ)": 102.6, "ωB97M-V in C-PCM": 107.6}], "agreement": {"margin": 4.0, "all methods": {"on_each_member's_sign": {"agree": 4, "disagree": 0}, "on_each_pair's_order": {"agree": 5, "disagree": 0, "too_close_to_tell": 1}}, "PBE0-D3(BJ) against ωB97M-V": {"on_each_member's_sign": {"agree": 4, "disagree": 0}, "on_each_pair's_order": {"agree": 5, "disagree": 0, "too_close_to_tell": 1}, "mean_difference": -0.85, "mean_absolute_difference_as_percent_of_the_mean_size": 1.1, "mean_absolute_difference_in_changes_between_members_as_percent_of_their_mean_size": 7.2}, "r²SCAN-D4 against ωB97M-V": {"on_each_member's_sign": {"agree": 4, "disagree": 0}, "on_each_pair's_order": {"agree": 5, "disagree": 0, "too_close_to_tell": 1}, "mean_difference": -12.4, "mean_absolute_difference_as_percent_of_the_mean_size": 13.2, "mean_absolute_difference_in_changes_between_members_as_percent_of_their_mean_size": 22.4}, "LC-ωPBE-D3(BJ) against ωB97M-V": {"on_each_member's_sign": {"agree": 4, "disagree": 0}, "on_each_pair's_order": {"agree": 5, "disagree": 0, "too_close_to_tell": 1}, "mean_difference": 6.0, "mean_absolute_difference_as_percent_of_the_mean_size": 6.4, "mean_absolute_difference_in_changes_between_members_as_percent_of_their_mean_size": 13.4}, "ωB97M-V in C-PCM against ωB97M-V": {"on_each_member's_sign": {"agree": 4, "disagree": 0}, "on_each_pair's_order": {"agree": 5, "disagree": 0, "too_close_to_tell": 1}, "mean_difference": 13.8, "mean_absolute_difference_as_percent_of_the_mean_size": 14.6, "mean_absolute_difference_in_changes_between_members_as_percent_of_their_mean_size": 21.1}}}]}